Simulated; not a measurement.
{"formula": "Ra2CaRuO6", "space_group": "Fm-3m", "property": "magnetic ground state among collinear orders", "method": {"name": "r²SCAN", "program": "dft", "known_error": "On oxides and halides that come out as metals without a U in our tests, it told rightly whether a magnet has a net moment or is an antiferromagnet in 25 of 44, and gave moments to 32 of 38 that have no magnetic order."}, "notes": ["The moments are spins alone, and a site's is that within a sphere whose radius is about 0.4 of its atom's shortest bond. That holds only a third to three quarters of a 4d or 5d ion's spin.", "The values with spin–orbit coupling rest on a further run, with no atom moved and the spins started along c. All the others leave it out.", "Nearly all the compounds of Ra from which the hull is built are copies of like elements' compounds, so a missing competing phase is likelier than usual.", "Without a U, r²SCAN can turn an insulating oxide or halide with moments into a metal.", "The magnetic orders were compared without spin–orbit coupling, which is strong on Ru, and can change which is lowest.", "r²SCAN can give a metal moments that are too large, or that the real one lacks, and can choose the wrong order."], "caution": "Some of these results are doubtful; see the notes after them.", "values": {"magnetic_order": "antiferromagnetic", "kind_of_order_is_decided_in_this_method": true, "net_moment_μB_per_formula_unit": 0.0, "site_moments_μB": {"Ru": [1.04, -1.04], "O": [0.06, -0.06]}, "with_spin_orbit": {"sizes_of_spin_moments_μB": {"Ru": 1.05}}, "without_it_on_the_same_k_points": {"sizes_of_spin_moments_μB": {"Ru": 1.04}}, "list_of_orders": [{"order": "the ground state's order (spins opposed in half of the Ru–Ru pairs at 5.97 Å)", "energy_meV_per_magnetic_atom": -8.5}, {"order": "parallel spins", "energy_meV_per_magnetic_atom": 0}, {"order": "spins opposed in 2/3 of the Ru–Ru pairs at 5.97 Å", "energy_meV_per_magnetic_atom": 1.9}, {"order": "no moments", "energy_meV_per_magnetic_atom": 337}]}, "structure": {"cell": {"a": 8.439}, "sites": [["Ra", "8c", 0.25, 0.25, 0.25], ["Ca", "4a", 0, 0, 0], ["Ru", "4b", 0.5, 0.5, 0.5], ["O", "24e", 0.2721, 0, 0]], "relaxed_in": "r²SCAN", "starting_structure": "a guess, made by putting other elements into another crystal's structure, with its cell estimated from like compounds, by learned potentials and a fit to DFT's volumes"}, "ground_state": {"method": "r²SCAN", "program": "dft", "energy_above_hull_meV_per_atom": 0}, "notes_on_the_results": {"notes": ["By their coarse meshes of k-points, the list's energies can be several meV off.", "Spins are opposed in half of the Ru–Ru pairs at 5.97 Å and in all at 8.44 Å. The spins form alternating (111) layers, 4.9 Å apart.", "This is the lowest state found from eight collinear starts. The list's distances and energies, per Ru, are from rougher runs with fewer k-points, on the structure relaxed from parallel spins. With the two compared states relaxed and with the full k-points, this state lies 12.8 meV per Ru below parallel spins.", "The Ru ions lie on a symmetry axis and, by a rough count from the net moment, may have their d level partly filled. Uniform strains that split it led to no clearly lower state, but no run started from a Jahn–Teller distortion that alternates from ion to ion. So r²SCAN could have missed a gap that needs such a distortion, or an order of the orbitals or charges.", "In its magnetic order, a distortion strains the crystal by up to 0.2%, which is averaged out in the structure that is given."]}}